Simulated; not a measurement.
{"material": "amorphous Ge₃₈As₁₅S₄₇", "family": "chalcogenide glasses", "design": {"Ge": 38, "As": 15, "Sb": 0, "Si": 0, "Ga": 0, "chalcogens": {"S": 100}}, "nominal_atomic_percent": {"Ge": 38, "As": 15, "S": 47.0}, "method": "One small cell of this glass, which a learned potential quenched from the melt. r²SCAN-D3 in the DFT code relaxed the atoms without spin, in a cell whose volume the potential had set, and HSE06 was run on the result. A gap lies between a cell's highest filled and lowest empty levels at Γ. The gap without tail states leaves about four orbitals per hundred atoms out of each band. The formation energy is from the elements' crystals, with no correction. The quench is many orders of magnitude faster than any real melt's, and the glass has no hydrogen or pores, so a deposited film may be denser or lighter. This composition may crystallise or unmix when it is really melted. In tests r²SCAN-D3 lowered the potential's resting cells by 20 to 75 meV/atom, so the potential's structures are approximate.", "check_against_measurements": "None of these values has been checked against measurements.", "atoms_in_the_cell": {"As": 12, "Ge": 31, "S": 38}, "shows_crystalline_order": false, "formation_energy_ev_per_atom": -0.149, "r2scan_gap_ev": 0.607, "r2scan_gap_without_tail_states_ev": 1.583, "hse06_gap_ev": 0.903, "hse06_gap_without_tail_states_ev": 2.024, "relaxation": {"converged": true, "steps": 15, "energy_change_ev": -1.747, "largest_force_left_ev_per_angstrom": 0.043}, "structure_from_the_learned_potential": {"cubic_cell_side_angstrom": 12.739, "positions_angstrom": {"As": [[10.408, 4.799, 2.599], [9.183, 7.649, 4.726], [9.126, 1.795, 4.239], [5.8, 9.633, 5.536], [10.189, 2.61, 9.694], [11.515, 7.846, 5.656], [8.969, 4.279, 4.568], [9.36, 0.391, 9.276], [12.619, 5.194, 3.621], [4.881, 11.395, 3.942], [9.336, 5.727, 9.572], [7.886, 6.808, 11.348]], "Ge": [[5.963, 2.427, 10.82], [6.798, 1.802, 3.318], [0.214, 0.017, 1.192], [9.702, 8.435, 11.844], [11.61, 10.272, 5.989], [0.402, 11.374, 4.205], [5.412, 10.988, 9.495], [4.432, 4.536, 0.678], [5.167, 5.934, 4.878], [0.476, 4.006, 12.27], [2.836, 5.307, 5.804], [3.619, 1.119, 9.066], [2.539, 10.349, 7.486], [12.051, 2.68, 8.14], [7.64, 8.396, 9.512], [5.643, 4.11, 7.696], [0.683, 0.132, 7.375], [12.356, 7.721, 3.276], [10.558, 2.382, 2.343], [6.708, 11.37, 2.312], [8.276, 9.927, 5.117], [7.079, 1.17, 8.821], [11.503, 2.16, 11.732], [1.497, 4.648, 1.788], [2.601, 7.844, 12.085], [6.609, 4.331, 3.556], [11.246, 6.864, 10.728], [9.339, 9.788, 1.236], [8.618, 12.074, 11.512], [2.235, 10.107, 1.439], [1.057, 5.839, 8.843]], "S": [[1.927, 9.643, 3.636], [11.843, 1.325, 6.355], [9.545, 10.927, 6.66], [2.561, 12.387, 6.295], [1.08, 1.534, 9.101], [6.604, 0.663, 1.366], [12.736, 1.862, 2.466], [5.35, 8.03, 3.992], [2.758, 6.672, 7.69], [7.305, 2.706, 7.171], [5.621, 4.53, 9.878], [6.261, 11.779, 11.368], [0.74, 9.066, 0.181], [5.559, 0.633, 4.815], [3.307, 3.435, 2.412], [1.852, 4.655, 10.544], [4.055, 9.307, 0.503], [9.116, 10.009, 10.216], [3.697, 3.391, 6.872], [2.883, 6.427, 1.32], [3.834, 1.755, 11.274], [3.19, 11.422, 9.63], [6.272, 12.039, 7.759], [12.253, 0.026, 11.827], [11.836, 5.77, 12.574], [9.892, 7.861, 2.539], [2.394, 12.328, 1.172], [5.478, 8.775, 9.167], [12.402, 4.761, 7.417], [0.045, 10.787, 7.982], [6.533, 5.266, 1.551], [0.071, 7.757, 9.447], [7.029, 9.523, 1.132], [9.67, 2.118, 0.342], [8.673, 11.399, 3.464], [6.265, 6.074, 6.835], [11.796, 11.25, 2.323], [8.992, 7.363, 8.027]]}}, "structure_relaxed_by_dft": {"cubic_cell_side_angstrom": 12.739, "positions_angstrom": {"As": [[10.895, 4.822, 3.156], [9.312, 7.653, 4.678], [9.192, 1.833, 4.445], [5.933, 9.579, 5.494], [10.064, 2.613, 9.894], [11.623, 7.698, 5.576], [9.073, 4.287, 4.871], [9.019, 0.541, 9.21], [0.64, 5.3, 3.691], [4.963, 11.34, 3.971], [9.311, 5.824, 9.637], [7.96, 6.818, 11.515]], "Ge": [[5.75, 2.779, 10.976], [6.874, 1.779, 3.527], [0.091, 12.605, 1.251], [9.756, 8.589, 11.899], [11.729, 10.105, 5.957], [0.443, 11.275, 4.158], [5.423, 11.094, 9.543], [4.784, 4.47, 0.564], [5.112, 6.042, 4.721], [0.38, 4.102, 12.196], [2.747, 5.259, 5.431], [3.687, 1.266, 9.141], [2.624, 10.42, 7.418], [11.883, 2.57, 8.263], [7.626, 8.408, 9.73], [5.349, 4.231, 7.538], [0.625, 0.131, 7.344], [12.603, 7.774, 3.156], [10.633, 2.473, 2.556], [6.77, 11.447, 2.328], [8.412, 9.926, 5.133], [6.716, 1.354, 8.85], [11.468, 2.186, 11.869], [1.815, 4.442, 1.592], [2.799, 7.891, 12.001], [6.752, 4.367, 3.636], [11.209, 6.961, 10.788], [9.435, 9.795, 1.412], [8.501, 12.141, 11.444], [2.197, 9.942, 1.46], [0.885, 5.709, 8.686]], "S": [[1.765, 9.313, 3.699], [11.653, 1.215, 6.454], [9.711, 10.863, 6.679], [2.405, 12.462, 6.135], [1.005, 1.496, 9.057], [6.68, 0.801, 1.514], [0.026, 1.739, 2.474], [5.642, 8.079, 3.812], [2.294, 6.642, 7.224], [7.032, 2.832, 7.109], [5.107, 4.664, 9.672], [6.156, 12.034, 11.361], [0.813, 8.92, 0.109], [5.578, 0.561, 4.904], [3.546, 3.135, 2.09], [1.725, 4.454, 10.376], [4.11, 9.322, 0.65], [9.12, 10.091, 10.245], [3.543, 3.388, 6.403], [3.134, 6.234, 1.172], [3.69, 1.776, 11.3], [3.177, 11.456, 9.555], [6.361, 11.987, 7.777], [12.215, 0.06, 11.877], [11.73, 5.801, 12.645], [9.594, 7.774, 2.453], [2.262, 12.173, 1.401], [5.499, 8.875, 9.344], [12.153, 4.618, 7.394], [0.147, 10.713, 7.967], [6.821, 5.048, 1.551], [0.142, 7.647, 9.501], [7.186, 9.822, 0.904], [9.725, 2.328, 0.531], [8.786, 11.374, 3.432], [5.947, 6.235, 6.773], [11.705, 10.981, 2.276], [8.833, 7.476, 8.113]]}}, "run_times": ["a learned potential's quench at 0.5 K/ps in LAMMPS, 4 melts to a run, 4 runs (400 atoms): 5,327 to 8,624 s each on 4 vCPUs (AMD EPYC, Intel Xeon).", "a learned potential's quench of 6 small cells in LAMMPS (79 atoms): 218 s on 4 vCPUs (AMD EPYC).", "r²SCAN-D3 relaxation, 6 runs (79 to 81 atoms): 66 to 331 s each on 16 vCPUs (AMD EPYC, Intel Xeon).", "r²SCAN-D3 single point, 6 runs (79 to 81 atoms): 7 to 19 s each on 16 vCPUs (AMD EPYC, Intel Xeon).", "HSE06 single point, 6 runs (79 to 81 atoms): 19 to 56 s each on 16 vCPUs (AMD EPYC, Intel Xeon)."]}